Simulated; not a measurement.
{"material": "R-3c AlF₃(11-20) on F-43m GaSb(110)", "family": "junctions of semiconductors and insulators", "design": {"substrate": "GaSb", "film": "AlF3", "fit": 1}, "method": "One abrupt interface between two stoichiometric slabs in vacuum, at 0 K, with the film strained to the substrate. Indices are on the axes of each space group's standard setting. Each crystal was relaxed beforehand in r²SCAN+rVV10 in VASP. The learned potential PET-MAD ranked its faces and endings, and with D3 chose the arrangement, and but for magnetic metals and some other magnets set the film's thinning and inner displacements and each slab's far face, which DFT holds as they are. r²SCAN+rVV10 in our DFT code (PAW, 480 eV, dipole correction) relaxed up to 6 Å on each side of the interface, and the same atoms of each slab alone, for up to three pairs of endings. The values are those of the pair with the highest work of separation less the cost of its two cuts, which is the potential's less what the bare slabs gain in DFT. Band edges are those of the unstrained bulk crystals in HSE06, plus any spin–orbit shift from r²SCAN in VASP, lined up by the atoms' potentials in each slab's middle, and followed to the interface along any field there.", "check_against_measurements": {"summary": "The valence offsets were compared with published measurements on 103 pairs, whatever face was measured, and the conduction offsets on 40, many of them derived from measured gaps. They were 0.91 and 0.93 eV off (root mean square). Half of the valence offsets were within 0.38 eV, but 19 missed by over 1 eV, and the worst by 3.9 eV. Sorted afterwards, those with a face that is said to be made neutral by a partly filled plane, or with a warning of a field, did no better than predicting no change, and those with a gap of over 6 eV were about 1.2 eV off. The work and the dipole are unchecked. About a fifth of the library was added after this comparison: most of its magnets, ordered alloys and semimetals, every crystal of over 24 atoms, and those with Pr, Nd or a noble gas.", "properties": {"valence offset": {"bar": "missed, with a mean error in a change of 0.92 eV, against a bar of 0.35 and 1.76 for predicting no change", "least_change_taken_as_resolved": "0.95 eV"}, "conduction offset": {"bar": "missed, with a mean error in a change of 0.70 eV, against a bar of 0.35 and 1.42 for predicting no change", "least_change_taken_as_resolved": "0.95 eV"}}}, "known_limit": "Our DFT code often warns that a k-mesh, which is shifted off Γ, lacks the crystal's symmetry. For 107 bulk crystals with that warning, the HSE06 gaps were within 0.1 eV of VASP's. Its effect on the slabs is untested.", "warnings": ["Nothing tests how far the two crystals would react in time, or whether this interface could be grown. Other faces, endings or oxygen contents can give very different values."], "caution": "Some of these results are doubtful; see the notes after them.", "substrate": {"formula": "GaSb", "space_group": "F-43m", "lattice_lengths_A": [6.11, 6.11, 6.11], "face": "(110)", "cells_in_the_ending": 1, "outer_planes_before_relaxing": "GaSb, GaSb at 2.2 Å", "on_the_relaxed_bare_face": "each element's outermost atom lies at a depth of 0.0 Å for Sb and 0.8 Å for Ga", "hse06_gap_eV": 0.61, "r2scan_rvv10_gap_without_spin_orbit_coupling_eV": 0.49, "spin_orbit_coupling_included": true, "bare_ionisation_energy_eV": 4.56, "bare_electron_affinity_eV": 3.95}, "film": {"formula": "AlF3", "space_group": "R-3c", "lattice_lengths_A": [4.795, 4.795, 12.48], "face": "(11-20)", "cells_in_the_ending": 1, "outer_planes_before_relaxing": "F₂, F at 0.5 Å, Al₂ at 1.0 Å, F at 1.4 Å", "on_the_relaxed_bare_face": "each element's outermost atom lies at a depth of 0.0 Å for F and 1.5 Å for Al", "note": "The lattice lengths are the unstrained crystal's, and the bare levels the strained film's.", "hse06_gap_eV": 10.75, "r2scan_rvv10_gap_without_spin_orbit_coupling_eV": 9.22, "spin_orbit_coupling_included": false, "bare_ionisation_energy_eV": 14.12, "bare_electron_affinity_eV": 3.38}, "fit": "3 cells of AlF₃(11-20) on 4 of GaSb(110), with [1-102] along [1-10], in 105.6 Å² and 280 atoms; the film is strained by +4.0% and −2.1% in the plane and +0.9% along its normal", "values": {"valence_offset_eV": -7.74, "conduction_offset_eV": 2.39, "work_of_separation_J_per_m2": 0.48, "shortest_distance_across_A": 1.99, "interface_dipole_eV": 1.82, "alignment": "straddling (type I), with the lower conduction edge in GaSb and the higher valence edge in GaSb"}, "standard_errors": {}, "definitions": {"valence_offset_eV": "The film's valence edge less the substrate's.", "conduction_offset_eV": "The film's conduction edge less the substrate's.", "work_of_separation_J_per_m2": "The energy to part the interface into two relaxed slabs, with the film still strained.", "shortest_distance_across_A": "The shortest distance between an atom of the substrate and one of the film.", "interface_dipole_eV": "How far joining raises the film's levels against the substrate's, from where a common vacuum level puts them."}, "search": ["the learned potential PET-MAD, with D3's dispersion, relaxed 32 placings, and has a work of separation of 0.46 J/m² for this one", "GaSb ends, before relaxing and in one cell of its face, in GaSb, GaSb at 2.2 Å", "AlF₃ ends, before relaxing and in one cell of its face, in F₂, F at 0.5 Å, Al₂ at 1.0 Å, F at 1.4 Å"], "other_endings": [], "bonding": "shortest distance across 1.99 Å (F–Ga, the film's atom first); contacts within 1.17 times their covalent radii and 0.7 Å of both atoms' shortest: F–Ga 0.9 per nm² at 1.99 Å, Al–Sb 1.9 per nm² at 2.80–2.86 Å", "structure": {"cell_A": [[8.64, 0.0, 0.0], [0.0, 12.219, 0.0], [0.0, 0.0, 57.6]], "symbols": "Ga Sb Ga Sb Ga Sb Ga Sb Ga Sb Ga Sb Ga Sb Ga Sb Ga Sb Ga Sb Ga Sb Ga Sb Ga Sb Ga Sb Ga Sb Ga Sb Ga Sb Ga Sb Ga Sb Ga Sb Ga Sb Ga Sb Ga Sb Ga Sb Ga Sb Ga Sb Ga Sb Ga Sb Ga Sb Ga Sb Ga Sb Ga Sb Ga Sb Ga Sb Ga Sb Ga Sb Ga Sb Ga Sb Ga Sb Ga Sb Ga Sb Ga Sb Ga Sb Ga Sb F F F Al Al F F F F F F Al Al F F F F F F Al Al F F F F F F Al Al F F F F F F Al Al F F F F F F Al Al F F F F F F Al Al F F F F F F Al Al F F F F F F Al Al F F F F F F Al Al F F F F F F Al Al F F F F F F Al Al F F F F F F Al Al F F F F F F Al Al F F F F F F Al Al F F F F F F Al Al F F F F F F Al Al F F F F F F Al Al F F F F F F Al Al F F F F F F Al Al F F F F F F Al Al F F F F F F Al Al F F F F F F Al Al F F F F F F Al Al F F F", "substrate_atoms": 88, "positions_from_the_learned_potential_A": [[4.31, 0.46, 7.96], [2.15, 1.74, 7.18], [2.16, 3.03, 9.52], [4.32, 4.57, 9.65], [0.0, 0.01, 11.79], [2.16, 1.55, 11.75], [2.16, 3.05, 13.94], [0.0, 4.58, 13.94], [0.0, 0.0, 16.1], [2.16, 1.53, 16.1], [2.16, 3.05, 18.26], [0.0, 4.58, 18.26], [0.0, 0.0, 20.42], [2.16, 1.53, 20.42], [2.16, 3.05, 22.58], [0.0, 4.58, 22.58], [8.62, 12.18, 24.76], [2.13, 1.5, 24.74], [2.17, 2.97, 26.95], [0.04, 4.55, 26.81], [0.11, 0.4, 28.68], [2.29, 1.77, 29.29], [4.31, 6.57, 7.96], [2.15, 7.85, 7.18], [2.16, 9.14, 9.52], [4.32, 10.68, 9.65], [0.0, 6.12, 11.79], [2.16, 7.66, 11.75], [2.16, 9.16, 13.94], [0.0, 10.69, 13.94], [0.0, 6.11, 16.1], [2.16, 7.64, 16.1], [2.16, 9.16, 18.26], [0.0, 10.69, 18.26], [0.0, 6.11, 20.42], [2.16, 7.64, 20.42], [2.16, 9.16, 22.58], [0.0, 10.69, 22.58], [0.01, 6.14, 24.72], [2.16, 7.68, 24.76], [2.15, 9.14, 27.02], [8.63, 10.66, 26.92], [8.59, 6.34, 28.72], [2.1, 7.78, 29.31], [8.63, 0.46, 7.96], [6.47, 1.74, 7.18], [6.48, 3.03, 9.52], [0.0, 4.57, 9.65], [4.32, 0.01, 11.79], [6.48, 1.55, 11.75], [6.48, 3.05, 13.94], [4.32, 4.58, 13.94], [4.32, 0.0, 16.1], [6.48, 1.53, 16.1], [6.48, 3.05, 18.26], [4.32, 4.58, 18.26], [4.32, 0.0, 20.42], [6.48, 1.53, 20.42], [6.48, 3.05, 22.58], [4.32, 4.58, 22.58], [4.31, 12.21, 24.74], [6.47, 1.53, 24.73], [6.48, 3.11, 26.86], [4.28, 4.54, 26.74], [4.41, 0.23, 28.88], [6.58, 1.76, 29.07], [8.63, 6.57, 7.96], [6.47, 7.85, 7.18], [6.48, 9.14, 9.52], [0.0, 10.68, 9.65], [4.32, 6.12, 11.79], [6.48, 7.66, 11.75], [6.48, 9.16, 13.94], [4.32, 10.69, 13.94], [4.32, 6.11, 16.1], [6.48, 7.64, 16.1], [6.48, 9.16, 18.26], [4.32, 10.69, 18.26], [4.32, 6.11, 20.42], [6.48, 7.64, 20.42], [6.48, 9.16, 22.58], [4.32, 10.69, 22.58], [4.32, 6.17, 24.7], [6.5, 7.68, 24.77], [6.43, 9.14, 27.04], [4.3, 10.7, 26.9], [4.12, 6.22, 28.72], [6.31, 7.56, 29.15], [2.16, 2.7, 50.42], [7.9, 3.4, 50.36], [3.66, 1.09, 49.2], [7.96, 4.1, 48.88], [2.21, 2.12, 48.89], [0.78, 3.13, 48.34], [1.53, 0.73, 48.01], [5.77, 1.43, 48.02], [4.23, 11.58, 47.49], [3.07, 2.81, 47.51], [2.21, 5.15, 46.87], [3.65, 4.15, 46.5], [0.76, 6.15, 46.5], [5.09, 3.11, 46.11], [0.14, 4.78, 45.52], [1.4, 1.44, 45.52], [2.82, 3.47, 45.05], [7.35, 2.75, 45.05], [3.65, 1.07, 44.49], [7.97, 4.13, 44.06], [2.21, 2.09, 44.06], [0.77, 3.11, 43.62], [1.62, 0.71, 43.08], [5.68, 1.44, 43.08], [4.24, 11.62, 42.62], [3.06, 2.74, 42.62], [2.21, 5.15, 42.07], [3.65, 4.13, 41.64], [0.77, 6.17, 41.64], [5.09, 3.11, 41.21], [0.18, 4.78, 40.66], [1.36, 1.44, 40.66], [2.8, 3.48, 40.2], [7.38, 2.74, 40.2], [3.65, 1.07, 39.65], [7.97, 4.13, 39.22], [2.21, 2.09, 39.22], [0.77, 3.11, 38.79], [1.62, 0.71, 38.24], [5.68, 1.44, 38.24], [4.24, 11.62, 37.78], [3.06, 2.74, 37.78], [2.21, 5.15, 37.23], [3.65, 4.13, 36.8], [0.77, 6.17, 36.8], [5.09, 3.11, 36.35], [0.14, 4.82, 35.73], [1.35, 1.41, 35.75], [2.8, 3.47, 35.34], [7.35, 2.74, 35.33], [3.64, 1.1, 34.77], [7.95, 4.07, 34.31], [2.2, 2.1, 34.36], [0.75, 3.07, 33.93], [1.66, 0.75, 33.24], [5.77, 1.5, 33.58], [4.22, 11.66, 33.0], [2.96, 2.82, 32.86], [2.17, 5.07, 32.0], [0.7, 12.13, 31.99], [6.45, 1.92, 31.97], [2.19, 11.27, 31.52], [0.15, 5.25, 30.53], [0.07, 11.71, 30.45], [5.04, 6.78, 50.42], [2.14, 7.47, 50.36], [6.54, 5.17, 49.2], [2.2, 8.17, 48.88], [5.09, 6.2, 48.89], [3.66, 7.2, 48.34], [4.41, 4.81, 48.01], [0.01, 5.5, 48.02], [7.11, 3.43, 47.49], [5.95, 6.88, 47.51], [5.09, 9.22, 46.87], [6.53, 8.22, 46.5], [3.64, 10.22, 46.5], [7.97, 7.18, 46.11], [3.02, 8.86, 45.52], [4.28, 5.51, 45.52], [5.7, 7.54, 45.05], [1.59, 6.83, 45.05], [6.53, 5.15, 44.49], [2.21, 8.2, 44.06], [5.09, 6.17, 44.06], [3.65, 7.19, 43.62], [4.5, 4.78, 43.08], [8.56, 5.52, 43.08], [7.12, 3.48, 42.62], [5.94, 6.82, 42.62], [5.09, 9.22, 42.07], [6.53, 8.2, 41.64], [3.65, 10.24, 41.64], [7.97, 7.19, 41.21], [3.06, 8.85, 40.66], [4.24, 5.52, 40.66], [5.68, 7.55, 40.2], [1.62, 6.82, 40.2], [6.53, 5.15, 39.65], [2.21, 8.2, 39.22], [5.09, 6.17, 39.22], [3.65, 7.19, 38.79], [4.5, 4.78, 38.24], [8.56, 5.52, 38.24], [7.12, 3.48, 37.78], [5.94, 6.82, 37.78], [5.09, 9.22, 37.23], [6.53, 8.2, 36.8], [3.65, 10.24, 36.8], [7.98, 7.2, 36.35], [3.04, 8.92, 35.74], [4.27, 5.47, 35.72], [5.73, 7.53, 35.34], [1.63, 6.83, 35.34], [6.52, 5.13, 34.62], [2.22, 8.2, 34.33], [5.12, 6.22, 34.29], [3.7, 7.24, 33.95], [4.45, 4.92, 33.2], [8.61, 5.39, 33.27], [7.16, 3.41, 32.78], [5.89, 6.91, 32.78], [4.92, 9.14, 32.07], [3.69, 4.1, 31.88], [0.72, 6.15, 31.9], [5.01, 2.95, 31.58], [4.26, 10.87, 30.32], [4.09, 4.94, 30.42], [7.93, 10.85, 50.42], [5.02, 11.54, 50.36], [0.78, 9.24, 49.2], [5.08, 0.03, 48.88], [7.97, 10.27, 48.89], [6.54, 11.27, 48.34], [7.29, 8.88, 48.01], [2.89, 9.58, 48.02], [1.35, 7.51, 47.49], [0.19, 10.96, 47.51], [7.97, 1.08, 46.87], [0.77, 0.08, 46.5], [6.52, 2.07, 46.5], [2.21, 11.25, 46.11], [5.9, 0.71, 45.52], [7.16, 9.58, 45.52], [8.58, 11.61, 45.05], [4.47, 10.9, 45.05], [0.77, 9.22, 44.49], [5.09, 0.06, 44.06], [7.97, 10.24, 44.06], [6.53, 11.26, 43.62], [7.38, 8.85, 43.08], [2.8, 9.59, 43.08], [1.36, 7.55, 42.62], [0.18, 10.89, 42.62], [7.97, 1.07, 42.07], [0.77, 0.06, 41.64], [6.53, 2.09, 41.64], [2.21, 11.26, 41.21], [5.94, 0.71, 40.66], [7.12, 9.59, 40.66], [8.56, 11.62, 40.2], [4.5, 10.89, 40.2], [0.77, 9.22, 39.65], [5.09, 0.06, 39.22], [7.97, 10.24, 39.22], [6.53, 11.26, 38.79], [7.38, 8.85, 38.24], [2.8, 9.59, 38.24], [1.36, 7.55, 37.78], [0.18, 10.89, 37.78], [7.97, 1.07, 37.23], [0.77, 0.06, 36.8], [6.53, 2.09, 36.8], [2.22, 11.27, 36.35], [5.91, 0.69, 35.89], [7.14, 9.61, 35.87], [8.59, 11.59, 35.35], [4.49, 10.9, 35.36], [0.74, 9.15, 34.68], [5.1, 0.08, 34.44], [7.92, 10.22, 34.42], [6.53, 11.3, 33.98], [7.16, 8.9, 33.5], [2.78, 9.52, 33.17], [1.55, 7.39, 32.85], [0.14, 10.84, 32.98], [8.13, 1.19, 32.23], [6.59, 8.38, 31.87], [3.72, 10.42, 31.91], [8.1, 7.36, 31.7], [5.87, 0.43, 31.39], [7.22, 9.75, 31.11]], "relaxed_positions_A": [[4.31, 0.46, 7.96], [2.15, 1.74, 7.18], [2.16, 3.03, 9.52], [4.32, 4.57, 9.65], [0.0, 0.01, 11.79], [2.16, 1.55, 11.75], [2.16, 3.05, 13.94], [0.0, 4.58, 13.94], [0.0, 0.0, 16.1], [2.16, 1.53, 16.1], [2.16, 3.05, 18.26], [0.0, 4.58, 18.26], [0.0, 0.0, 20.42], [2.16, 1.53, 20.42], [2.16, 3.05, 22.58], [0.0, 4.58, 22.58], [8.63, 12.18, 24.74], [2.15, 1.49, 24.74], [2.21, 2.97, 26.93], [0.08, 4.56, 26.8], [0.19, 0.44, 28.65], [2.36, 1.8, 29.32], [4.31, 6.57, 7.96], [2.15, 7.85, 7.18], [2.16, 9.14, 9.52], [4.32, 10.68, 9.65], [0.0, 6.12, 11.79], [2.16, 7.66, 11.75], [2.16, 9.16, 13.94], [0.0, 10.69, 13.94], [0.0, 6.11, 16.1], [2.16, 7.64, 16.1], [2.16, 9.16, 18.26], [0.0, 10.69, 18.26], [0.0, 6.11, 20.42], [2.16, 7.64, 20.42], [2.16, 9.16, 22.58], [0.0, 10.69, 22.58], [0.03, 6.16, 24.7], [2.18, 7.69, 24.77], [2.18, 9.16, 27.01], [8.66, 10.69, 26.93], [8.59, 6.36, 28.7], [2.09, 7.8, 29.33], [8.63, 0.46, 7.96], [6.47, 1.74, 7.18], [6.48, 3.03, 9.52], [0.0, 4.57, 9.65], [4.32, 0.01, 11.79], [6.48, 1.55, 11.75], [6.48, 3.05, 13.94], [4.32, 4.58, 13.94], [4.32, 0.0, 16.1], [6.48, 1.53, 16.1], [6.48, 3.05, 18.26], [4.32, 4.58, 18.26], [4.32, 0.0, 20.42], [6.48, 1.53, 20.42], [6.48, 3.05, 22.58], [4.32, 4.58, 22.58], [4.32, 12.21, 24.73], [6.49, 1.53, 24.74], [6.51, 3.15, 26.83], [4.29, 4.55, 26.74], [4.48, 0.26, 28.88], [6.65, 1.8, 29.05], [8.63, 6.57, 7.96], [6.47, 7.85, 7.18], [6.48, 9.14, 9.52], [0.0, 10.68, 9.65], [4.32, 6.12, 11.79], [6.48, 7.66, 11.75], [6.48, 9.16, 13.94], [4.32, 10.69, 13.94], [4.32, 6.11, 16.1], [6.48, 7.64, 16.1], [6.48, 9.16, 18.26], [4.32, 10.69, 18.26], [4.32, 6.11, 20.42], [6.48, 7.64, 20.42], [6.48, 9.16, 22.58], [4.32, 10.69, 22.58], [4.34, 6.18, 24.68], [6.5, 7.69, 24.8], [6.45, 9.17, 27.05], [4.32, 10.72, 26.92], [4.09, 6.23, 28.7], [6.28, 7.55, 29.14], [2.15, 2.68, 50.38], [7.89, 3.38, 50.31], [3.65, 1.07, 49.16], [7.95, 4.08, 48.83], [2.2, 2.1, 48.84], [0.76, 3.11, 48.3], [1.52, 0.71, 47.97], [5.76, 1.41, 47.97], [4.22, 11.56, 47.44], [3.06, 2.79, 47.47], [2.2, 5.13, 46.83], [3.64, 4.13, 46.46], [0.75, 6.12, 46.46], [5.08, 3.08, 46.07], [0.13, 4.76, 45.48], [1.38, 1.42, 45.48], [2.81, 3.44, 45.01], [7.34, 2.73, 45.0], [3.64, 1.05, 44.45], [7.96, 4.11, 44.01], [2.2, 2.07, 44.02], [0.76, 3.09, 43.58], [1.61, 0.68, 43.03], [5.67, 1.42, 43.03], [4.23, 11.6, 42.58], [3.05, 2.72, 42.58], [2.2, 5.12, 42.03], [3.64, 4.11, 41.6], [0.76, 6.14, 41.6], [5.08, 3.09, 41.16], [0.17, 4.76, 40.61], [1.35, 1.42, 40.61], [2.79, 3.46, 40.16], [7.37, 2.72, 40.16], [3.64, 1.05, 39.61], [7.96, 4.11, 39.18], [2.2, 2.07, 39.18], [0.76, 3.09, 38.74], [1.61, 0.68, 38.19], [5.67, 1.42, 38.19], [4.23, 11.6, 37.74], [3.05, 2.72, 37.74], [2.2, 5.12, 37.19], [3.64, 4.11, 36.76], [0.76, 6.14, 36.76], [5.07, 3.08, 36.33], [0.12, 4.81, 35.7], [1.34, 1.38, 35.73], [2.78, 3.44, 35.32], [7.33, 2.73, 35.31], [3.63, 1.08, 34.73], [7.93, 4.05, 34.25], [2.19, 2.07, 34.31], [0.73, 3.04, 33.92], [1.62, 0.74, 33.21], [5.77, 1.48, 33.54], [4.21, 11.6, 32.98], [2.94, 2.82, 32.85], [2.15, 5.05, 31.93], [0.68, 12.11, 31.94], [6.43, 1.88, 31.9], [2.18, 11.25, 31.5], [0.1, 5.24, 30.5], [0.07, 11.71, 30.4], [5.03, 6.75, 50.38], [2.13, 7.45, 50.31], [6.53, 5.14, 49.16], [2.19, 8.15, 48.83], [5.08, 6.17, 48.84], [3.64, 7.18, 48.3], [4.4, 4.78, 47.97], [0.0, 5.48, 47.97], [7.1, 3.41, 47.44], [5.94, 6.86, 47.47], [5.08, 9.2, 46.83], [6.52, 8.2, 46.46], [3.63, 10.2, 46.46], [7.96, 7.16, 46.07], [3.01, 8.83, 45.48], [4.26, 5.49, 45.48], [5.69, 7.52, 45.01], [1.58, 6.8, 45.0], [6.52, 5.12, 44.45], [2.2, 8.18, 44.01], [5.08, 6.14, 44.02], [3.64, 7.16, 43.58], [4.49, 4.76, 43.03], [8.55, 5.49, 43.03], [7.11, 3.46, 42.58], [5.93, 6.79, 42.58], [5.08, 9.2, 42.03], [6.52, 8.18, 41.6], [3.64, 10.22, 41.6], [7.96, 7.16, 41.16], [3.05, 8.83, 40.61], [4.23, 5.49, 40.61], [5.67, 7.53, 40.16], [1.61, 6.79, 40.16], [6.52, 5.12, 39.61], [2.2, 8.18, 39.18], [5.08, 6.14, 39.18], [3.64, 7.16, 38.74], [4.49, 4.76, 38.19], [8.55, 5.49, 38.19], [7.11, 3.46, 37.74], [5.93, 6.79, 37.74], [5.08, 9.2, 37.19], [6.52, 8.18, 36.76], [3.64, 10.22, 36.76], [7.97, 7.18, 36.33], [3.01, 8.9, 35.71], [4.27, 5.43, 35.69], [5.72, 7.49, 35.32], [1.62, 6.81, 35.32], [6.5, 5.1, 34.56], [2.21, 8.18, 34.28], [5.11, 6.19, 34.23], [3.68, 7.21, 33.95], [4.42, 4.91, 33.16], [8.59, 5.36, 33.23], [7.14, 3.36, 32.75], [5.9, 6.88, 32.74], [4.89, 9.11, 32.06], [3.66, 4.07, 31.81], [0.7, 6.13, 31.85], [4.98, 2.92, 31.56], [4.25, 10.79, 30.28], [4.12, 4.93, 30.39], [7.91, 10.82, 50.38], [5.01, 11.52, 50.31], [0.77, 9.22, 49.16], [5.07, 0.0, 48.83], [7.96, 10.25, 48.84], [6.52, 11.25, 48.3], [7.28, 8.86, 47.97], [2.88, 9.55, 47.97], [1.34, 7.48, 47.44], [0.18, 10.93, 47.47], [7.96, 1.06, 46.83], [0.76, 0.05, 46.46], [6.51, 2.05, 46.46], [2.19, 11.23, 46.07], [5.89, 0.69, 45.48], [7.14, 9.56, 45.48], [8.57, 11.59, 45.01], [4.46, 10.88, 45.0], [0.76, 9.2, 44.45], [5.08, 0.03, 44.01], [7.96, 10.22, 44.02], [6.52, 11.24, 43.58], [7.37, 8.83, 43.03], [2.79, 9.57, 43.03], [1.35, 7.53, 42.58], [0.17, 10.86, 42.58], [7.96, 1.05, 42.03], [0.76, 0.03, 41.6], [6.52, 2.07, 41.6], [2.2, 11.24, 41.16], [5.93, 0.68, 40.61], [7.11, 9.57, 40.61], [8.55, 11.6, 40.16], [4.49, 10.86, 40.16], [0.76, 9.2, 39.61], [5.08, 0.03, 39.18], [7.96, 10.22, 39.18], [6.52, 11.24, 38.74], [7.37, 8.83, 38.19], [2.79, 9.57, 38.19], [1.35, 7.53, 37.74], [0.17, 10.86, 37.74], [7.96, 1.05, 37.19], [0.76, 0.03, 36.76], [6.52, 2.07, 36.76], [2.2, 11.24, 36.34], [5.9, 0.67, 35.85], [7.13, 9.58, 35.84], [8.57, 11.56, 35.34], [4.49, 10.89, 35.34], [0.72, 9.12, 34.66], [5.1, 0.06, 34.38], [7.9, 10.19, 34.37], [6.53, 11.29, 33.97], [7.14, 8.88, 33.47], [2.74, 9.49, 33.14], [1.54, 7.33, 32.84], [0.13, 10.84, 32.96], [8.1, 1.14, 32.2], [6.57, 8.37, 31.81], [3.69, 10.38, 31.86], [8.09, 7.35, 31.68], [5.78, 0.39, 31.36], [7.19, 9.79, 31.14]], "largest_force_eV_per_A": 0.195}, "notes_on_the_results": {"warnings": ["The joined cell has rearranged, moving an atom of F in AlF₃ by 2.4 Å, and another search could end elsewhere."]}, "run_times": ["structure search with the learned potential PET-MAD and D3 (280 atoms): 1,392 s on 16 vCPUs (AMD EPYC).", "r²SCAN+rVV10 potentials and edges of a bulk crystal in our DFT code, 2 runs (2 to 8 atoms): 4 to 9 s each on 16 vCPUs (AMD EPYC).", "HSE06 band edges of a bulk crystal in our DFT code, 2 runs (2 to 8 atoms): 8 to 10 s each on 16 vCPUs (AMD EPYC, Intel Xeon).", "r²SCAN+rVV10 relaxation of a slab in our DFT code, 3 runs (88 to 280 atoms): 71 to 1,819 s each on 16 vCPUs (Intel Xeon).", "r²SCAN+rVV10 single point of a slab in our DFT code (280 atoms): 209 s on 60 vCPUs (Intel Xeon).", "r²SCAN+rVV10 single point of a slab in our DFT code, 2 runs (88 to 192 atoms): 97 to 157 s each on 16 vCPUs (Intel Xeon)."]}